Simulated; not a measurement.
{"material": "Pnma Sr₂Sn(001) on P4bm Ba₂TiSi₂O₈(100)", "family": "junctions of semiconductors and insulators", "design": {"substrate": "Ba2TiSi2O8", "film": "Sr2Sn", "fit": 1}, "method": "One abrupt interface between two stoichiometric slabs in vacuum, at 0 K, with the film strained to the substrate. Indices are on the axes of each space group's standard setting. Each crystal was relaxed beforehand in r²SCAN+rVV10 in VASP. The learned potential PET-MAD ranked its faces and endings, and with D3 chose the arrangement, and but for magnetic metals and some other magnets set the film's thinning and inner displacements and each slab's far face, which DFT holds as they are. r²SCAN+rVV10 in our DFT code (PAW, 480 eV, dipole correction) relaxed up to 6 Å on each side of the interface, and the same atoms of each slab alone, for up to three pairs of endings. The values are those of the pair with the highest work of separation less the cost of its two cuts, which is the potential's less what the bare slabs gain in DFT. Band edges are those of the unstrained bulk crystals in HSE06, plus any spin–orbit shift from r²SCAN in VASP, lined up by the atoms' potentials in each slab's middle, and followed to the interface along any field there.", "check_against_measurements": {"summary": "The valence offsets were compared with published measurements on 103 pairs, whatever face was measured, and the conduction offsets on 40, many of them derived from measured gaps. They were 0.91 and 0.93 eV off (root mean square). Half of the valence offsets were within 0.38 eV, but 19 missed by over 1 eV, and the worst by 3.9 eV. Sorted afterwards, those with a face that is said to be made neutral by a partly filled plane, or with a warning of a field, did no better than predicting no change, and those with a gap of over 6 eV were about 1.2 eV off. The work and the dipole are unchecked. About a fifth of the library was added after this comparison: most of its magnets, ordered alloys and semimetals, every crystal of over 24 atoms, and those with Pr, Nd or a noble gas.", "properties": {"valence offset": {"bar": "missed, with a mean error in a change of 0.92 eV, against a bar of 0.35 and 1.76 for predicting no change", "least_change_taken_as_resolved": "0.95 eV"}, "conduction offset": {"bar": "missed, with a mean error in a change of 0.70 eV, against a bar of 0.35 and 1.42 for predicting no change", "least_change_taken_as_resolved": "0.95 eV"}}}, "warnings": ["Only those faces of Ba₂TiSi₂O₈ that have small cells were tried, so it may have one of lower energy.", "Nothing tests how far the two crystals would react in time, or whether this interface could be grown. Other faces, endings or oxygen contents can give very different values."], "substrate": {"formula": "Ba2TiSi2O8", "space_group": "P4bm", "lattice_lengths_A": [8.534, 8.534, 5.156], "face": "(100)", "cells_in_the_ending": 1, "outer_planes_before_relaxing": "O, Ba at 1.0 Å, SiO at 1.4 Å, O at 1.8 Å", "on_the_relaxed_bare_face": "each element's outermost atom lies at a depth of 0.0 Å for O, 0.8 Å for Ba, 1.2 Å for Si and 2.6 Å for Ti", "hse06_gap_eV": 5.86, "r2scan_rvv10_gap_without_spin_orbit_coupling_eV": 4.41, "spin_orbit_coupling_included": true, "bare_ionisation_energy_eV": 7.59, "bare_electron_affinity_eV": 1.73}, "film": {"formula": "Sr2Sn", "space_group": "Pnma", "lattice_lengths_A": [8.388, 5.35, 10.078], "face": "(001)", "cells_in_the_ending": 1, "outer_planes_before_relaxing": "Sr, Sn at 0.7 Å, Sr at 1.1 Å, Sr at 2.6 Å", "on_the_relaxed_bare_face": "each element's outermost atom lies at a depth of 0.0 Å for Sr and 0.7 Å for Sn", "note": "The lattice lengths are the unstrained crystal's, and the bare levels the strained film's.", "hse06_gap_eV": 0.53, "r2scan_rvv10_gap_without_spin_orbit_coupling_eV": 0.47, "spin_orbit_coupling_included": true, "bare_ionisation_energy_eV": 2.69, "bare_electron_affinity_eV": 2.17}, "fit": "1 cell of Sr₂Sn(001) on 1 of Ba₂TiSi₂O₈(100), with [010] along [001], in 44.0 Å² and 95 atoms; the film is strained by +1.7% and −3.6% in the plane and +1.2% along its normal", "values": {"valence_offset_eV": 4.84, "conduction_offset_eV": -0.49, "work_of_separation_J_per_m2": 1.74, "shortest_distance_across_A": 2.3, "interface_dipole_eV": -0.06, "alignment": "straddling (type I), with the lower conduction edge in Sr₂Sn and the higher valence edge in Sr₂Sn"}, "standard_errors": {}, "definitions": {"valence_offset_eV": "The film's valence edge less the substrate's.", "conduction_offset_eV": "The film's conduction edge less the substrate's.", "work_of_separation_J_per_m2": "The energy to part the interface into two relaxed slabs, with the film still strained.", "shortest_distance_across_A": "The shortest distance between an atom of the substrate and one of the film.", "interface_dipole_eV": "How far joining raises the film's levels against the substrate's, from where a common vacuum level puts them."}, "search": ["the learned potential PET-MAD, with D3's dispersion, relaxed 32 placings, and has a work of separation of 1.82 J/m² for this one", "Ba₂TiSi₂O₈ ends, before relaxing and in one cell of its face, in O, Ba at 1.0 Å, SiO at 1.4 Å, O at 1.8 Å", "Sr₂Sn ends, before relaxing and in one cell of its face, in Sr, Sn at 0.7 Å, Sr at 1.1 Å, Sr at 2.6 Å"], "other_endings": [], "bonding": "shortest distance across 2.30 Å (Sr–O, the film's atom first); contacts within 1.17 times their covalent radii and 0.7 Å of both atoms' shortest: Sr–O 9.1 per nm² at 2.30–2.59 Å, Sn–Ti 2.3 per nm² at 3.29 Å, Sn–Ba 4.5 per nm² at 3.74–3.80 Å, Sr–Ba 2.3 per nm² at 4.26 Å", "structure": {"cell_A": [[5.156, 0.0, 0.0], [0.0, 8.534, 0.0], [0.0, 0.0, 60.48]], "symbols": "O Ba Si O O Ti O O O O Si Ba O O Ba Si O O Ti O O O O Si Ba O O Ba Si O O Ti O O O O Si Ba O O Ba Si O O Ti O O O O Si Ba O O Ba Si O O Ti O O O O Si Ba O Sr Sn Sr Sr Sn Sr Sr Sn Sr Sr Sn Sr Sr Sn Sr Sr Sn Sr Sr Sn Sr Sr Sn Sr Sr Sn Sr Sr Sn Sr", "substrate_atoms": 65, "positions_from_the_learned_potential_A": [[2.99, 4.75, 7.13], [5.01, 3.49, 7.87], [2.45, 5.61, 8.36], [0.86, 5.6, 8.56], [3.02, 7.14, 8.64], [2.59, 0.08, 9.71], [0.94, 0.11, 10.0], [3.09, 4.7, 9.7], [3.16, 1.97, 9.71], [0.94, 3.3, 10.48], [2.53, 3.33, 10.48], [0.02, 5.88, 10.96], [3.29, 7.96, 11.33], [3.18, 3.44, 11.98], [0.01, 1.59, 12.28], [2.62, 7.44, 12.74], [1.04, 7.46, 12.79], [3.33, 6.03, 13.12], [2.76, 4.27, 13.78], [1.06, 4.27, 13.78], [3.25, 0.0, 13.78], [3.33, 2.5, 14.44], [1.05, 1.07, 14.86], [2.64, 1.09, 14.88], [5.14, 7.06, 15.26], [3.33, 4.93, 15.55], [3.33, 0.66, 16.28], [5.14, 2.79, 16.57], [2.64, 5.36, 16.96], [1.05, 5.34, 16.98], [3.33, 6.77, 17.39], [2.76, 0.0, 18.05], [1.06, 0.0, 18.05], [3.25, 4.27, 18.05], [3.33, 1.77, 18.71], [1.05, 3.19, 19.12], [2.64, 3.17, 19.14], [5.14, 5.75, 19.53], [3.33, 7.88, 19.82], [3.33, 3.61, 20.55], [5.14, 1.48, 20.84], [2.64, 7.44, 21.22], [1.05, 7.46, 21.24], [3.33, 6.03, 21.66], [2.76, 4.27, 22.32], [1.06, 4.27, 22.32], [3.25, 0.0, 22.32], [3.33, 2.5, 22.98], [1.07, 1.05, 23.4], [2.66, 1.07, 23.43], [0.0, 7.01, 23.69], [3.34, 5.05, 24.05], [3.31, 0.62, 24.84], [0.04, 2.79, 24.97], [2.67, 5.35, 25.5], [1.08, 5.3, 25.49], [3.27, 6.73, 26.14], [2.72, 0.02, 26.69], [1.02, 0.14, 26.72], [3.3, 4.13, 26.4], [3.48, 1.7, 27.27], [1.51, 3.38, 28.22], [3.01, 3.2, 27.74], [0.13, 5.87, 27.91], [4.05, 3.7, 28.85], [2.67, 1.45, 53.35], [0.09, 3.3, 52.63], [0.09, 6.64, 52.64], [2.67, 4.28, 50.92], [2.67, 7.62, 50.65], [0.09, 1.38, 49.87], [0.09, 5.66, 48.42], [2.67, 3.31, 47.76], [2.67, 8.43, 47.35], [0.09, 2.5, 45.87], [0.09, 7.62, 45.46], [2.67, 5.27, 44.79], [2.67, 1.0, 43.33], [0.09, 3.36, 42.66], [0.09, 6.77, 42.25], [2.67, 4.17, 40.77], [2.67, 7.57, 40.36], [0.09, 1.4, 39.69], [0.09, 5.66, 38.23], [2.67, 3.31, 37.56], [2.67, 8.43, 37.15], [0.09, 2.5, 35.68], [0.09, 7.62, 35.26], [2.67, 5.27, 34.6], [2.66, 1.11, 33.03], [0.04, 3.47, 32.61], [0.11, 6.93, 31.94], [2.59, 4.21, 30.64], [2.73, 7.77, 29.93], [0.17, 1.48, 29.07]], "relaxed_positions_A": [[2.99, 4.75, 7.13], [5.01, 3.49, 7.87], [2.45, 5.61, 8.36], [0.86, 5.6, 8.56], [3.02, 7.14, 8.64], [2.59, 0.08, 9.71], [0.94, 0.11, 10.0], [3.09, 4.7, 9.7], [3.16, 1.97, 9.71], [0.94, 3.3, 10.48], [2.53, 3.33, 10.48], [0.02, 5.88, 10.96], [3.29, 7.96, 11.33], [3.18, 3.44, 11.98], [0.01, 1.59, 12.28], [2.62, 7.44, 12.74], [1.04, 7.46, 12.79], [3.33, 6.03, 13.12], [2.76, 4.27, 13.78], [1.06, 4.27, 13.78], [3.25, 0.0, 13.78], [3.33, 2.5, 14.44], [1.05, 1.07, 14.86], [2.64, 1.09, 14.88], [5.14, 7.06, 15.26], [3.33, 4.93, 15.55], [3.33, 0.66, 16.28], [5.14, 2.79, 16.57], [2.64, 5.36, 16.96], [1.05, 5.34, 16.98], [3.33, 6.77, 17.39], [2.76, 0.0, 18.05], [1.06, 0.0, 18.05], [3.25, 4.27, 18.05], [3.33, 1.77, 18.71], [1.05, 3.19, 19.12], [2.64, 3.17, 19.14], [5.14, 5.75, 19.53], [3.33, 7.88, 19.82], [3.33, 3.61, 20.55], [5.14, 1.48, 20.84], [2.64, 7.44, 21.22], [1.05, 7.46, 21.24], [3.33, 6.03, 21.66], [2.76, 4.27, 22.32], [1.06, 4.27, 22.32], [3.25, 0.0, 22.32], [3.33, 2.5, 22.98], [1.05, 1.07, 23.37], [2.65, 1.08, 23.42], [-0.02, 7.05, 23.77], [3.29, 5.04, 24.05], [3.28, 0.59, 24.83], [0.04, 2.69, 25.13], [2.63, 5.34, 25.5], [1.03, 5.3, 25.51], [3.26, 6.72, 26.11], [2.66, -0.03, 26.66], [0.96, 0.07, 26.57], [3.27, 4.13, 26.43], [3.41, 1.67, 27.21], [1.21, 3.19, 27.8], [2.8, 3.12, 27.66], [0.01, 5.76, 27.94], [3.68, 3.59, 28.91], [2.68, 1.62, 53.43], [0.1, 3.47, 52.71], [0.1, 6.81, 52.72], [2.68, 4.45, 51.0], [2.68, 7.79, 50.73], [0.1, 1.55, 49.95], [0.1, 5.83, 48.5], [2.68, 3.47, 47.84], [2.68, 8.59, 47.43], [0.1, 2.66, 45.95], [0.1, 7.79, 45.54], [2.68, 5.43, 44.87], [2.68, 1.17, 43.41], [0.1, 3.52, 42.75], [0.1, 6.93, 42.33], [2.68, 4.33, 40.85], [2.68, 7.74, 40.44], [0.11, 1.56, 39.77], [0.1, 5.83, 38.31], [2.68, 3.47, 37.65], [2.68, 8.59, 37.23], [0.1, 2.66, 35.76], [0.1, 7.79, 35.34], [2.68, 5.43, 34.68], [2.66, 1.25, 33.15], [0.09, 3.62, 32.65], [0.1, 7.08, 31.99], [2.67, 4.38, 30.83], [2.64, 7.74, 29.85], [-0.01, 1.5, 29.12]], "largest_force_eV_per_A": 0.045}, "run_times": ["structure search with the learned potential PET-MAD and D3 (95 atoms): 223 s on 16 vCPUs (AMD EPYC).", "r²SCAN+rVV10 potentials and edges of a bulk crystal in our DFT code, 2 runs (12 to 26 atoms): 5 to 10 s each on 16 vCPUs (AMD EPYC).", "HSE06 band edges of a bulk crystal in our DFT code (26 atoms): 10 s on 60 vCPUs (AMD EPYC).", "HSE06 band edges of a bulk crystal in our DFT code (12 atoms): 15 s on 16 vCPUs (Intel Xeon).", "r²SCAN+rVV10 relaxation of a slab in our DFT code, 3 runs (30 to 95 atoms): 70 to 1,177 s each on 16 vCPUs (AMD EPYC, Intel Xeon).", "r²SCAN+rVV10 single point of a slab in our DFT code, 3 runs (30 to 95 atoms): 37 to 288 s each on 16 vCPUs (AMD EPYC, Intel Xeon)."]}